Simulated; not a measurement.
{"series": "Reactions with SiCl4 in the gas: exchange of ligands, by its Si–Cl, at a precursor's acac", "what_changes": "the precursor, which may be a fragment of one or the product of its earlier exchanges, and may never have been made", "about": "These values are gathered from the members' own records, and the series may have further members that aren't given here. A pair of members is compared in the methods that have both. The methods disagree on it if two put it in opposite orders, each by more than any stated margin, and it's otherwise too close to tell if one is within that margin. Signs are counted likewise. A percentage is null where the mean size is within the margin. Agreement between methods doesn't show that they're right.", "quantities": [{"quantity": "the reaction's enthalpy at 298 K, in kJ/mol", "methods_and_checks": ["Single points in def2-TZVPD in PySCF, on ωB97X-D3(BJ) structures (or in a few cases ωB97X-V's) that the learned potential OrbMol-v2 proposed, with harmonic thermal terms. Each is one reaction of free molecules in the gas, which was listed by rule, and the pair may react faster in another way. Against measurements on small molecules, ωB97M-V missed three of our five marks. Its reaction enthalpies are off by 7 kJ/mol on average (8%) in 27 cases with no transition metal, which passed, and by 20 (24%) in 14 with one, which missed. Its 16 rates of abstraction are off threefold on average, which passed. Its 12 other rates are off twentyfold, and their changes between like cases by 106%, which missed. The worst are its only two of transition metals: Ti(NMe2)4 with NH3 is ten million times too slow, for no known reason, and Fe(CO)4 with H2, which changes spin, 20,000 times too fast. Its 20 activation energies are off by 7 kJ/mol (42%), which missed. In that order CCSD(T), which lacks that Ti case, is off by 6%, 16%, elevenfold, eightfold and 21%. Four more cases have no calculated rate. Nearly all the rates are of silanes and germanes, and none is of Mo, W, Ru, Rh or Ir, nor of an exchange between centres, a silylation, an addition to an oxo or a transfer of O."], "members": [{"member": "Co(acac)2 + SiCl4 → Co(acac)Cl + SiCl3OC(CH3)(CHC(CH3)(O)) (acac is acetylacetonate, C5H7O2) (Co(acac)2 as a quartet) (Co(acac)Cl as a quartet)", "ωB97M-V": 52.9, "PW6B95-D3(BJ)": 53.5, "PBE0-D3(BJ)": 57.5, "r²SCAN-D4": 56.5}, {"member": "Cu(acac)2 + SiCl4 → Cu(acac)Cl + SiCl3OC(CH3)(CHC(CH3)(O)) (acac is acetylacetonate, C5H7O2)", "ωB97M-V": 36.5, "PW6B95-D3(BJ)": 33.3, "PBE0-D3(BJ)": 36.5, "r²SCAN-D4": 38.5}, {"member": "Ir(acac)(CO)2 + SiCl4 → IrCl(CO)2 + SiCl3OC(CH3)(CHC(CH3)(O)) (acac is acetylacetonate, C5H7O2)", "ωB97M-V": 105.5, "PW6B95-D3(BJ)": 100.0, "PBE0-D3(BJ)": 103.8, "r²SCAN-D4": 105.7}, {"member": "Ir(acac)(cod) + SiCl4 → Ir(cod)Cl + SiCl3OC(CH3)(CHC(CH3)(O)) (acac is acetylacetonate, C5H7O2) (cod is 1,5-cyclooctadiene, C8H12)", "ωB97M-V": 88.4, "PW6B95-D3(BJ)": 78.6, "PBE0-D3(BJ)": 83.8, "r²SCAN-D4": 89.7}, {"member": "Ni(acac)2 + SiCl4 → Ni(acac)Cl + SiCl3OC(CH3)(CHC(CH3)(O)) (acac is acetylacetonate, C5H7O2) (Ni(acac)2 as a triplet) (Ni(acac)Cl as a triplet)", "note": "Its own record has doubts.", "ωB97M-V": 46.1, "PW6B95-D3(BJ)": 44.2, "PBE0-D3(BJ)": 48.7, "r²SCAN-D4": 51.7}, {"member": "Pt(acac)2 + SiCl4 → Pt(acac)Cl + SiCl3OC(CH3)(CHC(CH3)(O)) (acac is acetylacetonate, C5H7O2)", "note": "Its own record has doubts.", "ωB97M-V": 124.1, "PW6B95-D3(BJ)": 127.2, "PBE0-D3(BJ)": 135.5, "r²SCAN-D4": 153.3}, {"member": "Rh(acac)(cod) + SiCl4 → Rh(cod)Cl + SiCl3OC(CH3)(CHC(CH3)(O)) (acac is acetylacetonate, C5H7O2) (cod is 1,5-cyclooctadiene, C8H12)", "ωB97M-V": 70.6, "PW6B95-D3(BJ)": 62.2, "PBE0-D3(BJ)": 66.4, "r²SCAN-D4": 75.6}], "agreement": {"margin": 4.0, "all methods": {"on_each_member's_sign": {"agree": 7, "disagree": 0}, "on_each_pair's_order": {"agree": 21, "disagree": 0}}, "PW6B95-D3(BJ) against ωB97M-V": {"on_each_member's_sign": {"agree": 7, "disagree": 0}, "on_each_pair's_order": {"agree": 21, "disagree": 0}, "mean_difference": -3.59, "mean_absolute_difference_as_percent_of_the_mean_size": 6.2, "mean_absolute_difference_in_changes_between_members_as_percent_of_their_mean_size": 14.5}, "PBE0-D3(BJ) against ωB97M-V": {"on_each_member's_sign": {"agree": 7, "disagree": 0}, "on_each_pair's_order": {"agree": 21, "disagree": 0}, "mean_difference": 1.16, "mean_absolute_difference_as_percent_of_the_mean_size": 5.6, "mean_absolute_difference_in_changes_between_members_as_percent_of_their_mean_size": 16.8}, "r²SCAN-D4 against ωB97M-V": {"on_each_member's_sign": {"agree": 7, "disagree": 0}, "on_each_pair's_order": {"agree": 21, "disagree": 0}, "mean_difference": 6.7, "mean_absolute_difference_as_percent_of_the_mean_size": 8.9, "mean_absolute_difference_in_changes_between_members_as_percent_of_their_mean_size": 23.6}}}, {"quantity": "the enthalpy of the fastest path's highest saddle over the free reactants at 298 K, in kJ/mol", "methods_and_checks": ["Single points in def2-TZVPD in PySCF, on ωB97X-D3(BJ) structures (or in a few cases ωB97X-V's) that the learned potential OrbMol-v2 proposed, with harmonic thermal terms. Each is one reaction of free molecules in the gas, which was listed by rule, and the pair may react faster in another way. Against measurements on small molecules, ωB97M-V missed three of our five marks. Its reaction enthalpies are off by 7 kJ/mol on average (8%) in 27 cases with no transition metal, which passed, and by 20 (24%) in 14 with one, which missed. Its 16 rates of abstraction are off threefold on average, which passed. Its 12 other rates are off twentyfold, and their changes between like cases by 106%, which missed. The worst are its only two of transition metals: Ti(NMe2)4 with NH3 is ten million times too slow, for no known reason, and Fe(CO)4 with H2, which changes spin, 20,000 times too fast. Its 20 activation energies are off by 7 kJ/mol (42%), which missed. In that order CCSD(T), which lacks that Ti case, is off by 6%, 16%, elevenfold, eightfold and 21%. Four more cases have no calculated rate. Nearly all the rates are of silanes and germanes, and none is of Mo, W, Ru, Rh or Ir, nor of an exchange between centres, a silylation, an addition to an oxo or a transfer of O."], "members": [{"member": "Co(acac)2 + SiCl4 → Co(acac)Cl + SiCl3OC(CH3)(CHC(CH3)(O)) (acac is acetylacetonate, C5H7O2) (Co(acac)2 as a quartet) (Co(acac)Cl as a quartet)", "ωB97M-V": 24.2, "PW6B95-D3(BJ)": 27.1, "PBE0-D3(BJ)": 31.8, "r²SCAN-D4": 32.6}, {"member": "Cu(acac)2 + SiCl4 → Cu(acac)Cl + SiCl3OC(CH3)(CHC(CH3)(O)) (acac is acetylacetonate, C5H7O2)", "ωB97M-V": 37.7, "PW6B95-D3(BJ)": 37.9, "PBE0-D3(BJ)": 43.3, "r²SCAN-D4": 48.3}, {"member": "Ir(acac)(CO)2 + SiCl4 → IrCl(CO)2 + SiCl3OC(CH3)(CHC(CH3)(O)) (acac is acetylacetonate, C5H7O2)", "ωB97M-V": 83.9, "PW6B95-D3(BJ)": 88.2, "PBE0-D3(BJ)": 92.1, "r²SCAN-D4": 97.4}, {"member": "Ni(acac)2 + SiCl4 → Ni(acac)Cl + SiCl3OC(CH3)(CHC(CH3)(O)) (acac is acetylacetonate, C5H7O2) (Ni(acac)2 as a triplet) (Ni(acac)Cl as a triplet)", "note": "Its own record has doubts.", "ωB97M-V": 0.0, "PW6B95-D3(BJ)": 4.9, "PBE0-D3(BJ)": 7.3, "r²SCAN-D4": 3.3}, {"member": "Pt(acac)2 + SiCl4 → Pt(acac)Cl + SiCl3OC(CH3)(CHC(CH3)(O)) (acac is acetylacetonate, C5H7O2)", "note": "Its own record has doubts.", "ωB97M-V": 112.5, "PW6B95-D3(BJ)": 114.8, "PBE0-D3(BJ)": 121.6, "r²SCAN-D4": 125.3}, {"member": "Rh(acac)(cod) + SiCl4 → Rh(cod)Cl + SiCl3OC(CH3)(CHC(CH3)(O)) (acac is acetylacetonate, C5H7O2) (cod is 1,5-cyclooctadiene, C8H12)", "ωB97M-V": 35.7, "PW6B95-D3(BJ)": 40.2, "PBE0-D3(BJ)": 45.4, "r²SCAN-D4": 51.6}], "agreement": {"margin": 4.0, "all methods": {"on_each_member's_sign": {"agree": 5, "disagree": 0, "too_close_to_tell": 1}, "on_each_pair's_order": {"agree": 14, "disagree": 0, "too_close_to_tell": 1}}, "PW6B95-D3(BJ) against ωB97M-V": {"on_each_member's_sign": {"agree": 5, "disagree": 0, "too_close_to_tell": 1}, "on_each_pair's_order": {"agree": 14, "disagree": 0, "too_close_to_tell": 1}, "mean_difference": 3.18, "mean_absolute_difference_as_percent_of_the_mean_size": 6.5, "mean_absolute_difference_in_changes_between_members_as_percent_of_their_mean_size": 4.2}, "PBE0-D3(BJ) against ωB97M-V": {"on_each_member's_sign": {"agree": 5, "disagree": 0, "too_close_to_tell": 1}, "on_each_pair's_order": {"agree": 14, "disagree": 0, "too_close_to_tell": 1}, "mean_difference": 7.92, "mean_absolute_difference_as_percent_of_the_mean_size": 16.2, "mean_absolute_difference_in_changes_between_members_as_percent_of_their_mean_size": 3.6}, "r²SCAN-D4 against ωB97M-V": {"on_each_member's_sign": {"agree": 5, "disagree": 0, "too_close_to_tell": 1}, "on_each_pair's_order": {"agree": 14, "disagree": 0, "too_close_to_tell": 1}, "mean_difference": 10.7, "mean_absolute_difference_as_percent_of_the_mean_size": 21.9, "mean_absolute_difference_in_changes_between_members_as_percent_of_their_mean_size": 10.8}}}]}